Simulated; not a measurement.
{"formula": "La2ZnGa10", "space_group": "I4/mmm", "property": "plasma frequency and Fermi velocity", "method": {"name": "r²SCAN", "program": "The DFT code and BoltzTraP2 26.3.1", "known_error": "In our tests on 28 metals, its plasma frequencies missed the measured ones by 13% in the median and were mostly too high, most of all in the magnets Fe and FeSn, at 1.7 and 2.6 times the measured."}, "notes": ["BoltzTraP2 interpolated the bands from 528 irreducible k-points. The sums over the Fermi surface are at 300 K, without spin–orbit coupling. The plasma frequency is Drude's, unscreened. All electrons are taken to have one mean free path λ, which isn't calculated. Correlations that make electrons heavier are left out."], "structure": {"cell": {"a": 4.527, "c": 25.134}, "sites": [["La", "4e", 0, 0, 0.1469], ["Zn", "2a", 0, 0, 0], ["Ga", "4d", 0, 0.5, 0.25], ["Ga", "4e", 0, 0, 0.3011], ["Ga", "4e", 0, 0, 0.3986], ["Ga", "8g", 0, 0.5, 0.0515]], "relaxed_in": "r²SCAN", "starting_structure": "a guess, made by putting other elements into another crystal's structure, and relaxing or resizing it with learned potentials"}, "values": {"plasma_frequency_eV": 4.63, "rms_fermi_velocity_1e5_m_per_s": 7.7, "resistivity_times_mean_free_path_1e-16_ohm_m2": 20.4, "lowest_plasma_frequency_eV": 1.86, "highest_plasma_frequency_eV": 5.51, "resistivity_times_mean_free_path_along_best_axis_1e-16_ohm_m2": 14.8, "resistivity_times_mean_free_path_along_worst_axis_1e-16_ohm_m2": 81.0}, "ground_state": {"method": "r²SCAN", "program": "dft", "energy_above_hull_meV_per_atom": 8, "magnetic_order": "none"}, "notes_on_the_results": {"notes": ["The plasma frequency is 5.51 eV in the ab plane and 1.86 along c, with a root mean square of 4.63. On their own k-mesh, these sums have 0.27 states per eV and atom at the Fermi level.", "The resistivity times λ is 14.8 × 10⁻¹⁶ Ω m² in the ab plane and 81.0 along c, with a harmonic mean of 20.4."]}, "run_times": {"this_property": ["r²SCAN single point with band energies, 7 runs (13 atoms, 243 k-points): from 9 s (bands at 40 k-points) to 33 s (bands at 320 k-points) on 16 vCPUs (AMD EPYC), summing to 2.5 min.", "BoltzTraP2, band interpolation and Boltzmann transport, 4 runs (13 atoms, 7 bands): from 6 s (40 irreducible k-points) to 11 s (528 irreducible k-points) on 4 vCPUs (AMD EPYC), summing to 33 s.", "Together these used 43 vCPU-minutes."]}}